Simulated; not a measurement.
{"material": "Pm-3m NiAl(111) on C2/m AlNbO₄(001)", "family": "metals on semiconductors and insulators", "design": {"substrate": "AlNbO4", "film": "NiAl", "fit": 1}, "method": "One abrupt interface between two stoichiometric slabs in vacuum, at 0 K, with the film strained to the substrate. Indices are on the axes of each space group's standard setting. Each crystal was relaxed beforehand in r²SCAN+rVV10 in VASP. The learned potential PET-MAD ranked its faces and endings, and with D3 chose the arrangement, and but for magnetic metals and some other magnets set the film's thinning and inner displacements and each slab's far face, which DFT holds as they are. r²SCAN+rVV10 in our DFT code (PAW, 480 eV, dipole correction) relaxed up to 6 Å on each side of the interface, and the same atoms of each slab alone, for up to three pairs of endings. The values are those of the pair with the highest work of separation less the cost of its two cuts, which is the potential's less what the bare slabs gain in DFT. Band edges are those of the unstrained bulk crystals in HSE06, plus any spin–orbit shift from r²SCAN in VASP, lined up by the atoms' potentials in each slab's middle, and followed to the interface along any field there.", "check_against_measurements": {"summary": "The barriers were compared with published measurements on 249 pairs, whatever face was measured and with a pair's two barriers related by its measured gap, and were 0.45 eV off for electrons and 0.53 for holes (root mean square), with the largest misses on wide gaps. Their differences between two substrates under one metal beat predicting none, though for electrons only narrowly without the gaps of over 5 eV, but those between two metals on one substrate didn't: they were 0.44 eV off against 0.38, though 70% of those measured at 0.2 eV or more had the right sign. The works were compared with those of 62 pairs, mostly from liquid drops on ceramics or glass and then raised by 28% (the median by which the solid metals' calculated surface energies exceed their liquids' measured surface tensions), and were 0.76 J/m² too high on average, most of all on nitrides, SiC and diamond, and their differences were worse than predicting none (1.04 against 0.54 J/m²). The dipole is unchecked. Where two metals' barriers were calculated to differ by 0.65 eV or more, the measured difference was typically a third of that, so a ranking of metals is the calculation's, and may not hold in real contacts. The 25 electron barriers that were calculated at 0.6 eV or less, with 1.5 eV or more for holes, were 0.5 eV too low on average. About a fifth of the library was added after this comparison: most of its magnets, ordered alloys and semimetals, every crystal of over 24 atoms, and those with Pr, Nd or a noble gas. Eleven electron barriers with those metals, seven of them Cr's, were then 0.77 eV off, or 0.43 without Cr on BN, which was 2.2 eV too low. Three more were stopped unfinished.", "properties": {"electron barrier": {"bar": "missed, with an error in a change of substrate of 0.63 eV, against a bar of 0.40 and 1.31 for predicting no change", "least_change_taken_as_resolved": "0.65 eV"}, "hole barrier": {"bar": "missed, with an error in a change of substrate of 0.80 eV, against a bar of 0.40 and 1.71 for predicting no change", "least_change_taken_as_resolved": "0.8 eV"}}, "failed": {"a barrier's change between two metals on one substrate": "an error of 0.44 eV, against a bar of 0.40 and 0.38 for predicting no change", "work of separation": "an error in a change of 1.04 J/m², against a bar of 0.45 and 0.54 for predicting no change"}}, "known_limit": "Against measurements of liquid metals on crystals with a gap, this method's works of separation did worse than predicting no change. They are those of ideal, clean faces, and can be many times the measured ones, above all on diamond, SiC and nitrides. Our DFT code often warns that a k-mesh, which is shifted off Γ, lacks the crystal's symmetry. For 107 bulk crystals with that warning, the HSE06 gaps were within 0.1 eV of VASP's. Its effect on the slabs is untested.", "warnings": ["Nothing tests how far the two crystals would react in time, or whether this interface could be grown. Other faces, endings or oxygen contents can give very different values."], "caution": "Some of these results are doubtful; see the notes after them.", "substrate": {"formula": "AlNbO4", "space_group": "C2/m", "lattice_lengths_A": [12.107, 3.755, 6.469], "face": "(001)", "cells_in_the_ending": 1, "outer_planes_before_relaxing": "AlO₂, NbO at 0.5 Å, O at 2.1 Å, O at 2.4 Å", "on_the_relaxed_bare_face": "each element's outermost atom lies at a depth of 0.0 Å for O, 0.4 Å for Al and 0.6 Å for Nb", "hse06_gap_eV": 5.12, "r2scan_rvv10_gap_without_spin_orbit_coupling_eV": 4.04, "spin_orbit_coupling_included": true, "bare_ionisation_energy_eV": 8.37, "bare_electron_affinity_eV": 3.25}, "film": {"formula": "NiAl", "space_group": "Pm-3m", "lattice_lengths_A": [2.857, 2.857, 2.857], "face": "(111)", "cells_in_the_ending": 1, "outer_planes_before_relaxing": "Al, Ni at 0.8 Å, Al at 1.6 Å, Ni at 2.5 Å", "on_the_relaxed_bare_face": "each element's outermost atom lies at a depth of 0.0 Å for Al and 0.8 Å for Ni", "note": "The lattice lengths are the unstrained crystal's, and the bare levels the strained film's.", "bare_work_function_eV": 4.34}, "fit": "6 cells of NiAl(111) on 4 of AlNbO₄(001), with [10-1] along [130], in 90.9 Å² and 228 atoms; the film is strained by +4.8% and +2.2% in the plane and −1.0% along its normal", "values": {"electron_barrier_eV": 0.34, "hole_barrier_eV": 4.78, "work_of_separation_J_per_m2": 0.91, "shortest_distance_across_A": 1.87, "interface_dipole_eV": 0.75}, "standard_errors": {"electron_barrier_eV": 0.2, "hole_barrier_eV": 0.2, "interface_dipole_eV": 0.2}, "definitions": {"electron_barrier_eV": "The substrate's conduction edge less the Fermi level.", "hole_barrier_eV": "The Fermi level less the substrate's valence edge.", "work_of_separation_J_per_m2": "The energy to part the interface into two relaxed slabs, with the film still strained.", "shortest_distance_across_A": "The shortest distance between an atom of the substrate and one of the film.", "interface_dipole_eV": "How far joining raises the film's levels against the substrate's, from where a common vacuum level puts them.", "standard_errors": "Rough allowances for tied endings, a field in a slab, charge in r²SCAN's bands or a semimetal's gap on the k-mesh. They aren't statistical, and leave out the method's own error."}, "search": ["the learned potential PET-MAD, with D3's dispersion, relaxed 32 placings of 2 pairs of endings, and has a work of separation of 1.09 J/m² for this one", "AlNbO₄ ends, before relaxing and in one cell of its face, in AlO₂, NbO at 0.5 Å, O at 2.1 Å, O at 2.4 Å", "NiAl ends, before relaxing and in one cell of its face, in Al, Ni at 0.8 Å, Al at 1.6 Å, Ni at 2.5 Å"], "other_endings": ["in the same DFT with NiAl ending in Ni, Al at 0.8 Å, Ni at 1.6 Å, Al at 2.5 Å, which ranks 0.04 J/m² behind: electron barrier 0.70 eV, hole barrier 4.42 eV, dipole +0.52 eV and work of separation 0.87 J/m², with a bare work function of 4.47 eV for NiAl and Al–O nearest across (its joined cell's furthest atom, of Ni, moved 0.52 Å)"], "bonding": "shortest distance across 1.87 Å (Al–O, the film's atom first); contacts within 1.17 times their covalent radii and 0.7 Å of both atoms' shortest: Al–O 6.6 per nm² at 1.87–1.98 Å, Ni–Nb 1.1 per nm² at 3.32 Å", "structure": {"cell_A": [[-5.632, 6.054, 0.0], [-9.387, -6.054, 0.0], [0.0, 0.0, 43.2]], "symbols": "O O Al O Nb O O Nb O Al O O O O Al O Nb O O Nb O Al O O O O Al O Nb O O Nb O Al O O O O Al O Nb O O Nb O Al O O O O Al O Nb O O Nb O Al O O O O Al O Nb O O Nb O Al O O O O Al O Nb O O Nb O Al O O O O Al O Nb O O Nb O Al O O O O Al O Nb O O Nb O Al O O O O Al O Nb O O Nb O Al O O O O Al O Nb O O Nb O Al O O O O Al O Nb O O Nb O Al O O Ni Al Ni Al Ni Al Ni Al Ni Al Ni Al Ni Al Ni Al Ni Al Ni Al Ni Al Ni Al Ni Al Ni Al Ni Al Ni Al Ni Al Ni Al Ni Al Ni Al Ni Al Ni Al Ni Al Ni Al Ni Al Ni Al Ni Al Ni Al Ni Al Ni Al Ni Al Ni Al Ni Al Ni Al Ni Al Ni Al Ni Al Ni Al Ni Al Ni Al Ni Al Ni Al", "substrate_atoms": 144, "positions_from_the_learned_potential_A": [[-9.39, 2.04, 7.1], [-5.63, -1.78, 7.23], [-3.75, -2.21, 7.48], [-3.75, -0.22, 7.35], [-9.39, 0.3, 7.75], [-3.76, -2.32, 9.27], [-9.39, 0.44, 9.53], [-3.76, -2.17, 11.05], [-5.63, -1.65, 11.25], [-9.39, 0.29, 11.38], [-3.75, -0.05, 11.61], [-9.39, 2.11, 11.64], [-3.75, -2.0, 13.33], [-9.39, 0.17, 13.36], [-3.75, -0.18, 13.58], [-11.26, 1.76, 13.74], [-9.39, 2.28, 13.95], [-3.75, -0.33, 15.4], [-9.39, 2.42, 15.74], [-3.75, -0.19, 17.19], [-9.39, 0.33, 17.4], [-9.39, 2.27, 17.56], [-11.26, 1.92, 17.77], [-3.75, -1.96, 17.81], [-3.75, -0.04, 19.49], [-9.4, 2.16, 19.57], [-11.25, 1.81, 19.76], [-5.63, -2.31, 20.02], [-3.76, -1.76, 20.18], [-11.18, 1.62, 21.71], [-3.76, -1.48, 21.99], [-11.27, 1.73, 23.49], [-9.39, 2.52, 23.7], [-3.84, -1.6, 23.82], [-5.71, -2.15, 24.09], [-11.56, -0.14, 24.09], [-5.63, 2.04, 7.1], [-7.51, 4.27, 7.23], [-5.63, 3.84, 7.48], [-5.63, 5.83, 7.35], [-5.63, 0.3, 7.75], [-5.63, 3.74, 9.27], [-5.63, 0.44, 9.53], [-5.64, 3.88, 11.05], [-7.51, 4.41, 11.25], [-5.63, 0.29, 11.38], [-5.63, 6.0, 11.61], [-5.63, 2.11, 11.64], [-5.63, 4.05, 13.33], [-5.63, 0.17, 13.36], [-5.63, 5.88, 13.58], [-7.51, 1.76, 13.74], [-5.63, 2.28, 13.95], [-5.63, 5.72, 15.4], [-5.63, 2.42, 15.74], [-5.63, 5.86, 17.19], [-5.63, 0.33, 17.4], [-5.63, 2.27, 17.56], [-7.51, 1.92, 17.77], [-5.63, 4.1, 17.81], [-5.64, 6.04, 19.46], [-5.65, 2.16, 19.52], [-7.53, 1.81, 19.73], [-7.53, 3.74, 19.93], [-5.64, 4.28, 20.02], [-7.57, 1.68, 21.63], [-5.73, 4.54, 21.8], [-7.58, 1.88, 23.4], [-5.7, 2.43, 23.51], [-5.56, 4.3, 23.52], [-7.46, 4.12, 24.02], [-7.91, 0.07, 24.09], [-11.27, -4.01, 7.1], [-13.14, -1.78, 7.23], [-11.26, -2.21, 7.48], [-11.26, -0.22, 7.35], [-1.88, 0.3, 7.75], [-11.27, -2.32, 9.27], [-1.88, 0.44, 9.53], [-11.27, -2.17, 11.05], [-13.14, -1.65, 11.25], [-1.88, 0.29, 11.38], [-11.26, -0.05, 11.61], [-11.27, -3.94, 11.64], [-11.26, -2.0, 13.33], [-1.88, 0.17, 13.36], [-11.26, -0.18, 13.58], [-3.75, 1.76, 13.74], [-11.26, -3.77, 13.95], [-11.26, -0.33, 15.4], [-11.26, -3.63, 15.74], [-11.26, -0.19, 17.19], [-1.88, 0.33, 17.4], [-11.26, -3.78, 17.56], [-3.75, 1.92, 17.77], [-11.26, -1.96, 17.81], [-11.27, -0.01, 19.56], [-11.26, -3.9, 19.53], [-3.76, 1.81, 19.64], [-3.75, 3.75, 19.94], [-11.25, -1.79, 20.08], [-3.85, 1.57, 21.43], [-11.12, -1.71, 21.88], [-3.78, 1.89, 23.14], [-11.27, -3.96, 23.47], [-11.32, -1.93, 23.65], [-3.76, 3.84, 23.58], [-4.15, 0.28, 24.14], [-7.51, -4.01, 7.1], [-9.39, -1.78, 7.23], [-7.51, -2.21, 7.48], [-7.51, -0.22, 7.35], [-13.14, 0.3, 7.75], [-7.51, -2.32, 9.27], [-13.14, 0.44, 9.53], [-7.51, -2.17, 11.05], [-9.39, -1.65, 11.25], [-13.14, 0.29, 11.38], [-7.51, -0.05, 11.61], [-7.51, -3.94, 11.64], [-7.51, -2.0, 13.33], [-13.14, 0.17, 13.36], [-7.51, -0.18, 13.58], [-9.39, -4.3, 13.74], [-7.51, -3.77, 13.95], [-7.51, -0.33, 15.4], [-7.51, -3.63, 15.74], [-7.51, -0.19, 17.19], [-13.14, 0.33, 17.4], [-7.51, -3.78, 17.56], [-9.39, -4.13, 17.77], [-7.51, -1.96, 17.81], [-7.51, -0.02, 19.59], [-7.49, -3.9, 19.56], [-9.37, -4.25, 19.68], [-9.37, -2.32, 19.89], [-7.52, -1.78, 20.19], [-9.31, -4.49, 21.51], [-7.59, -1.66, 22.01], [-9.35, -4.44, 23.27], [-7.51, -3.77, 23.67], [-7.64, -1.81, 23.85], [-9.49, -2.39, 24.04], [-14.84, -0.05, 24.09], [-6.77, 2.09, 36.1], [-4.46, 1.43, 35.61], [-4.97, 3.79, 34.82], [-6.73, 2.11, 33.88], [-4.42, 1.44, 33.11], [-4.93, 3.81, 32.33], [-6.68, 2.13, 31.47], [-4.36, 1.49, 30.64], [-4.88, 3.85, 29.77], [-6.61, 2.15, 29.06], [-4.25, 1.53, 28.12], [-4.85, 3.83, 27.17], [-6.59, 2.05, 26.68], [-4.57, 0.93, 25.83], [-10.83, 1.09, 36.1], [-8.52, 0.42, 35.61], [-9.04, 2.78, 34.82], [-10.79, 1.11, 33.88], [-8.49, 0.44, 33.11], [-9.0, 2.8, 32.33], [-10.75, 1.12, 31.47], [-8.45, 0.46, 30.71], [-8.95, 2.8, 29.85], [-10.73, 1.15, 29.09], [-8.39, 0.48, 28.3], [-8.89, 2.73, 27.34], [-10.67, 1.25, 26.72], [-8.26, 0.34, 25.9], [-9.27, -5.98, 36.1], [-12.59, -0.59, 35.61], [-7.47, -4.28, 34.82], [-14.86, 0.1, 33.88], [-12.56, -0.57, 33.11], [-7.43, -4.27, 32.33], [-14.82, 0.12, 31.47], [-12.53, -0.55, 30.66], [-7.4, -4.27, 29.8], [-14.79, 0.14, 28.93], [-12.49, -0.49, 28.19], [-7.37, -4.22, 27.25], [-14.75, 0.16, 26.47], [-12.22, -0.45, 25.81], [-3.95, -0.93, 36.1], [-7.27, 4.46, 35.61], [-2.16, 0.76, 34.82], [-3.91, -0.91, 33.88], [-7.24, 4.47, 33.11], [-2.11, 0.78, 32.33], [-3.87, -0.89, 31.47], [-7.18, 4.5, 30.66], [-2.04, 0.82, 29.78], [-3.81, -0.86, 29.12], [-7.13, 4.49, 28.21], [-2.01, 0.84, 27.22], [-3.76, -1.05, 26.81], [-7.32, 4.32, 25.84], [-8.02, -1.94, 36.1], [-5.71, -2.6, 35.61], [-6.22, -0.25, 34.82], [-7.98, -1.92, 33.88], [-5.67, -2.59, 33.11], [-6.18, -0.23, 32.33], [-7.94, -1.9, 31.47], [-5.63, -2.59, 30.71], [-6.15, -0.23, 29.93], [-7.91, -1.9, 29.13], [-5.58, -2.56, 28.32], [-6.11, -0.25, 27.52], [-7.82, -1.85, 26.8], [-5.59, -2.43, 25.94], [-12.09, -2.95, 36.1], [-9.78, -3.61, 35.61], [-10.29, -1.26, 34.82], [-12.05, -2.93, 33.88], [-9.74, -3.6, 33.11], [-10.25, -1.24, 32.33], [-12.0, -2.91, 31.47], [-9.7, -3.59, 30.66], [-10.21, -1.21, 29.9], [-11.95, -2.87, 29.02], [-9.63, -3.55, 28.18], [-10.16, -1.08, 27.47], [-11.88, -2.75, 26.63], [-9.65, -3.0, 25.84]], "relaxed_positions_A": [[-9.39, 2.04, 7.1], [-5.63, -1.78, 7.23], [-3.75, -2.21, 7.48], [-3.75, -0.22, 7.35], [-9.39, 0.3, 7.75], [-3.76, -2.32, 9.27], [-9.39, 0.44, 9.53], [-3.76, -2.17, 11.05], [-5.63, -1.65, 11.25], [-9.39, 0.29, 11.38], [-3.75, -0.05, 11.61], [-9.39, 2.11, 11.64], [-3.75, -2.0, 13.33], [-9.39, 0.17, 13.36], [-3.75, -0.18, 13.58], [-11.26, 1.76, 13.74], [-9.39, 2.28, 13.95], [-3.75, -0.33, 15.4], [-9.39, 2.42, 15.74], [-3.75, -0.19, 17.19], [-9.39, 0.33, 17.4], [-9.39, 2.27, 17.56], [-11.26, 1.92, 17.77], [-3.75, -1.96, 17.81], [-3.75, -0.05, 19.46], [-9.4, 2.16, 19.56], [-11.25, 1.8, 19.81], [-5.63, -2.31, 20.01], [-3.76, -1.77, 20.18], [-11.19, 1.63, 21.7], [-3.76, -1.48, 21.98], [-11.28, 1.73, 23.51], [-9.4, 2.51, 23.69], [-3.84, -1.61, 23.83], [-5.72, -2.16, 24.08], [-11.61, -0.12, 24.08], [-5.63, 2.04, 7.1], [-7.51, 4.27, 7.23], [-5.63, 3.84, 7.48], [-5.63, 5.83, 7.35], [-5.63, 0.3, 7.75], [-5.63, 3.74, 9.27], [-5.63, 0.44, 9.53], [-5.64, 3.88, 11.05], [-7.51, 4.41, 11.25], [-5.63, 0.29, 11.38], [-5.63, 6.0, 11.61], [-5.63, 2.11, 11.64], [-5.63, 4.05, 13.33], [-5.63, 0.17, 13.36], [-5.63, 5.88, 13.58], [-7.51, 1.76, 13.74], [-5.63, 2.28, 13.95], [-5.63, 5.72, 15.4], [-5.63, 2.42, 15.74], [-5.63, 5.86, 17.19], [-5.63, 0.33, 17.4], [-5.63, 2.27, 17.56], [-7.51, 1.92, 17.77], [-5.63, 4.1, 17.81], [-5.63, 6.03, 19.44], [-5.65, 2.16, 19.51], [-7.53, 1.8, 19.77], [-7.54, 3.73, 19.9], [-5.64, 4.26, 20.02], [-7.57, 1.68, 21.64], [-5.76, 4.46, 21.78], [-7.58, 1.89, 23.43], [-5.68, 2.39, 23.51], [-5.55, 4.25, 23.52], [-7.46, 4.08, 24.02], [-7.94, 0.08, 24.1], [-11.27, -4.01, 7.1], [-13.14, -1.78, 7.23], [-11.26, -2.21, 7.48], [-11.26, -0.22, 7.35], [-1.88, 0.3, 7.75], [-11.27, -2.32, 9.27], [-1.88, 0.44, 9.53], [-11.27, -2.17, 11.05], [-13.14, -1.65, 11.25], [-1.88, 0.29, 11.38], [-11.26, -0.05, 11.61], [-11.27, -3.94, 11.64], [-11.26, -2.0, 13.33], [-1.88, 0.17, 13.36], [-11.26, -0.18, 13.58], [-3.75, 1.76, 13.74], [-11.26, -3.77, 13.95], [-11.26, -0.33, 15.4], [-11.26, -3.63, 15.74], [-11.26, -0.19, 17.19], [-1.88, 0.33, 17.4], [-11.26, -3.78, 17.56], [-3.75, 1.92, 17.77], [-11.26, -1.96, 17.81], [-11.27, -0.02, 19.53], [-11.26, -3.9, 19.52], [-3.76, 1.8, 19.67], [-3.75, 3.74, 19.95], [-11.24, -1.79, 20.1], [-3.84, 1.5, 21.42], [-11.1, -1.66, 21.89], [-3.77, 1.87, 23.15], [-11.26, -3.94, 23.44], [-11.31, -1.93, 23.67], [-3.75, 3.82, 23.53], [-4.13, 0.27, 24.15], [-7.51, -4.01, 7.1], [-9.39, -1.78, 7.23], [-7.51, -2.21, 7.48], [-7.51, -0.22, 7.35], [-13.14, 0.3, 7.75], [-7.51, -2.32, 9.27], [-13.14, 0.44, 9.53], [-7.51, -2.17, 11.05], [-9.39, -1.65, 11.25], [-13.14, 0.29, 11.38], [-7.51, -0.05, 11.61], [-7.51, -3.94, 11.64], [-7.51, -2.0, 13.33], [-13.14, 0.17, 13.36], [-7.51, -0.18, 13.58], [-9.39, -4.3, 13.74], [-7.51, -3.77, 13.95], [-7.51, -0.33, 15.4], [-7.51, -3.63, 15.74], [-7.51, -0.19, 17.19], [-13.14, 0.33, 17.4], [-7.51, -3.78, 17.56], [-9.39, -4.13, 17.77], [-7.51, -1.96, 17.81], [-7.51, -0.03, 19.55], [-7.48, -3.89, 19.55], [-9.37, -4.25, 19.7], [-9.37, -2.32, 19.87], [-7.52, -1.79, 20.2], [-9.3, -4.45, 21.5], [-7.59, -1.65, 22.01], [-9.34, -4.43, 23.28], [-7.51, -3.78, 23.68], [-7.65, -1.8, 23.86], [-9.49, -2.38, 24.05], [-14.85, -0.08, 23.89], [-6.77, 2.08, 36.13], [-4.46, 1.42, 35.65], [-4.97, 3.77, 34.85], [-6.73, 2.1, 33.91], [-4.42, 1.43, 33.14], [-4.93, 3.79, 32.36], [-6.69, 2.12, 31.51], [-4.37, 1.47, 30.68], [-4.9, 3.84, 29.76], [-6.62, 2.14, 29.09], [-4.28, 1.54, 28.19], [-4.87, 3.85, 27.18], [-6.6, 2.08, 26.7], [-4.51, 0.99, 25.88], [-10.84, 1.07, 36.13], [-8.53, 0.41, 35.65], [-9.04, 2.76, 34.85], [-10.8, 1.09, 33.91], [-8.49, 0.42, 33.14], [-9.0, 2.78, 32.36], [-10.75, 1.11, 31.51], [-8.45, 0.45, 30.74], [-8.97, 2.78, 29.86], [-10.74, 1.13, 29.11], [-8.41, 0.47, 28.33], [-8.89, 2.74, 27.37], [-10.69, 1.27, 26.74], [-8.28, 0.36, 25.93], [-9.27, -5.99, 36.13], [-12.59, -0.6, 35.65], [-7.48, -4.3, 34.85], [-14.86, 0.08, 33.91], [-12.56, -0.59, 33.14], [-7.44, -4.28, 32.36], [-14.82, 0.1, 31.51], [-12.54, -0.56, 30.7], [-7.42, -4.28, 29.8], [-14.81, 0.14, 29.01], [-12.52, -0.49, 28.23], [-7.38, -4.19, 27.27], [-14.75, 0.21, 26.6], [-12.26, -0.4, 25.84], [-3.95, -0.95, 36.13], [-7.27, 4.44, 35.65], [-2.16, 0.75, 34.85], [-3.91, -0.93, 33.91], [-7.24, 4.46, 33.14], [-2.12, 0.76, 32.36], [-3.87, -0.91, 31.51], [-7.19, 4.49, 30.7], [-2.07, 0.82, 29.79], [-3.82, -0.87, 29.14], [-7.14, 4.5, 28.25], [-2.03, 0.84, 27.24], [-3.77, -1.04, 26.82], [-7.31, 4.34, 25.87], [-8.02, -1.96, 36.13], [-5.71, -2.62, 35.65], [-6.22, -0.26, 34.85], [-7.98, -1.94, 33.91], [-5.68, -2.61, 33.14], [-6.18, -0.25, 32.36], [-7.94, -1.92, 31.51], [-5.64, -2.6, 30.75], [-6.16, -0.26, 29.95], [-7.92, -1.9, 29.16], [-5.59, -2.57, 28.35], [-6.1, -0.23, 27.53], [-7.83, -1.82, 26.84], [-5.62, -2.42, 25.96], [-12.09, -2.97, 36.13], [-9.78, -3.63, 35.65], [-10.29, -1.27, 34.85], [-12.05, -2.95, 33.91], [-9.74, -3.62, 33.14], [-10.25, -1.25, 32.36], [-12.01, -2.93, 31.51], [-9.71, -3.6, 30.71], [-10.23, -1.21, 29.91], [-11.97, -2.86, 29.04], [-9.65, -3.53, 28.26], [-10.18, -1.09, 27.47], [-11.9, -2.74, 26.64], [-9.63, -3.09, 25.89]], "largest_force_eV_per_A": 0.063}, "notes_on_the_results": {"warnings": ["The Fermi level has reached r²SCAN's own conduction band, whose carriers hold it back, so the barriers are less sure. The edges are read just behind the relaxed atoms."]}, "run_times": ["structure search with the learned potential PET-MAD and D3 (228 atoms): 548 s on 16 vCPUs (AMD EPYC).", "r²SCAN+rVV10 potentials and edges of a bulk crystal in our DFT code (12 atoms): 6 s on 16 vCPUs (AMD EPYC).", "HSE06 band edges of a bulk crystal in our DFT code (12 atoms): 10 s on 16 vCPUs (AMD EPYC).", "r²SCAN+rVV10 relaxation of a slab in our DFT code, 5 runs (84 to 228 atoms): 32 to 1,883 s each on 16 vCPUs (AMD EPYC, Intel Xeon).", "r²SCAN+rVV10 single point of a slab in our DFT code, 2 runs (228 atoms): 261 to 320 s each on 60 vCPUs (Intel Xeon).", "r²SCAN+rVV10 single point of a slab in our DFT code, 3 runs (84 to 144 atoms): 99 to 138 s each on 16 vCPUs (Intel Xeon)."]}